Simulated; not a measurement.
{"formula": "FrTaB2O6", "space_group": "Pmn2_1", "property": "band gap", "method": {"name": "HSE06, without phonons or spin–orbit coupling, but for the values that name the coupling", "program": "dft"}, "notes": ["The change that spin–orbit coupling makes to the gap is from HSE06 made self-consistent with it.", "Coordinates of k are in the reciprocal axes of the conventional cell.", "The remaining notes are on the crystal's structure and ground state.", "Nearly all the compounds of Fr from which the hull is built are copies of like elements' compounds, so a missing competing phase is likelier than usual."], "structure": {"cell": {"a": 7.639, "b": 3.927, "c": 9.856}, "sites": [["Fr", "2a", 0, 0.0078, 0], ["Ta", "2a", 0, 0.4591, 0.3842], ["B", "4b", 0.162, 0.5028, 0.6736], ["O", "2a", 0, 0.5103, 0.7395], ["O", "2a", 0, 0.9822, 0.3807], ["O", "4b", 0.1737, 0.484, 0.5368], ["O", "4b", 0.1922, 0.4841, 0.2515]], "relaxed_in": "r²SCAN", "starting_structure": "a guess, made by putting other elements into another crystal's structure, with its cell estimated from like compounds, by learned potentials and a fit to DFT's volumes"}, "values": {"band_gap_eV": 4.96, "gap_type": "indirect", "valence_top_at": "zone-boundary point k = (0, 0.5, 0)", "conduction_bottom_at": "Γ", "least_direct_gap_eV": 5.26, "least_direct_gap_at": "Γ", "band_gap_with_spin_orbit_eV": 4.92, "least_direct_gap_with_spin_orbit_eV": 5.18}, "ground_state": {"method": "r²SCAN", "program": "dft", "energy_above_hull_meV_per_atom": 0, "band_gap_eV": 3.95, "band_gap_with_spin_orbit_eV": 3.9, "magnetic_order": "none"}, "notes_on_the_results": {"on_the_method": {"known_error": "In our tests on 35 oxides of early transition metals to which it gave over 4 eV, HSE06's gap was always wider than the measured one, mostly an edge of absorption, by 1.0 eV on average."}}, "run_times": {"this_property": ["HSE06 single point with band energies, 2 runs (20 atoms, 20 k-points): 19 s (bands at 1 k-point) and 22 s (bands at 6 k-points) on 16 vCPUs (Intel Xeon).", "HSE06+SOC single point with band energies (20 atoms, 20 k-points, bands at 1 k-point): 10 min on 32 vCPUs (Intel Xeon).", "Together these used 5.7 vCPU-hours."]}}